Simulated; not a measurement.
{"material": "R-3m KLaO₂(0001) on P6₃/mmc MoS₂(0001)", "family": "junctions of semiconductors and insulators", "design": {"substrate": "MoS2", "film": "KLaO2", "fit": 1}, "method": "One abrupt interface between two stoichiometric slabs in vacuum, at 0 K, with the film strained to the substrate. Indices are on the axes of each space group's standard setting. Each crystal was relaxed beforehand in r²SCAN+rVV10 in VASP. The learned potential PET-MAD ranked its faces and endings, and with D3 chose the arrangement, and but for magnetic metals and some other magnets set the film's thinning and inner displacements and each slab's far face, which DFT holds as they are. r²SCAN+rVV10 in our DFT code (PAW, 480 eV, dipole correction) relaxed up to 6 Å on each side of the interface, and the same atoms of each slab alone, for up to three pairs of endings. The values are those of the pair with the highest work of separation less the cost of its two cuts, which is the potential's less what the bare slabs gain in DFT. Band edges are those of the unstrained bulk crystals in HSE06, plus any spin–orbit shift from r²SCAN in VASP, lined up by the atoms' potentials in each slab's middle, and followed to the interface along any field there.", "check_against_measurements": {"summary": "The valence offsets were compared with published measurements on 103 pairs, whatever face was measured, and the conduction offsets on 40, many of them derived from measured gaps. They were 0.91 and 0.93 eV off (root mean square). Half of the valence offsets were within 0.38 eV, but 19 missed by over 1 eV, and the worst by 3.9 eV. Sorted afterwards, those with a face that is said to be made neutral by a partly filled plane, or with a warning of a field, did no better than predicting no change, and those with a gap of over 6 eV were about 1.2 eV off. The work and the dipole are unchecked. About a fifth of the library was added after this comparison: most of its magnets, ordered alloys and semimetals, every crystal of over 24 atoms, and those with Pr, Nd or a noble gas.", "properties": {"valence offset": {"bar": "missed, with a mean error in a change of 0.92 eV, against a bar of 0.35 and 1.76 for predicting no change", "least_change_taken_as_resolved": "0.95 eV"}, "conduction offset": {"bar": "missed, with a mean error in a change of 0.70 eV, against a bar of 0.35 and 1.42 for predicting no change", "least_change_taken_as_resolved": "0.95 eV"}}}, "known_limit": "Our DFT code often warns that a k-mesh, which is shifted off Γ, lacks the crystal's symmetry. For 107 bulk crystals with that warning, the HSE06 gaps were within 0.1 eV of VASP's. Its effect on the slabs is untested.", "warnings": ["Nothing tests how far the two crystals would react in time, or whether this interface could be grown. Other faces, endings or oxygen contents can give very different values."], "caution": "Some of these results are doubtful; see the notes after them.", "substrate": {"formula": "MoS2", "space_group": "P6_3/mmc", "lattice_lengths_A": [3.175, 3.175, 12.402], "face": "(0001)", "cells_in_the_ending": 1, "outer_planes_before_relaxing": "S, Mo at 1.6 Å", "on_the_relaxed_bare_face": "each element's outermost atom lies at a depth of 0.0 Å for S and 1.6 Å for Mo", "hse06_gap_eV": 1.45, "r2scan_rvv10_gap_without_spin_orbit_coupling_eV": 1.01, "spin_orbit_coupling_included": true, "bare_ionisation_energy_eV": 5.73, "bare_electron_affinity_eV": 4.29}, "film": {"formula": "KLaO2", "space_group": "R-3m", "lattice_lengths_A": [3.703, 3.703, 18.497], "face": "(0001)", "cells_in_the_ending": 2, "outer_planes_before_relaxing": "K, O₂ at 1.9 Å", "on_the_relaxed_bare_face": "each element's outermost atom lies at a depth of 0.0 Å for K, 1.5 Å for O and 2.7 Å for La", "note": "The lattice lengths are the unstrained crystal's, and the bare levels the strained film's.", "hse06_gap_eV": 5.13, "r2scan_rvv10_gap_without_spin_orbit_coupling_eV": 4.18, "spin_orbit_coupling_included": true, "bare_ionisation_energy_eV": 2.45, "bare_electron_affinity_eV": -2.68}, "fit": "6 cells of KLaO₂(0001) on 8 of MoS₂(0001), with [1-100] along [11-20], in 69.8 Å² and 168 atoms; the film is strained by −1.0% and −1.0% in the plane and +0.8% along its normal", "values": {"valence_offset_eV": 0.51, "conduction_offset_eV": 4.19, "work_of_separation_J_per_m2": 0.31, "shortest_distance_across_A": 3.18, "interface_dipole_eV": -2.78, "alignment": "staggered (type II), with the lower conduction edge in MoS₂ and the higher valence edge in KLaO₂"}, "standard_errors": {}, "definitions": {"valence_offset_eV": "The film's valence edge less the substrate's.", "conduction_offset_eV": "The film's conduction edge less the substrate's.", "work_of_separation_J_per_m2": "The energy to part the interface into two relaxed slabs, with the film still strained.", "shortest_distance_across_A": "The shortest distance between an atom of the substrate and one of the film.", "interface_dipole_eV": "How far joining raises the film's levels against the substrate's, from where a common vacuum level puts them."}, "search": ["the learned potential PET-MAD, with D3's dispersion, relaxed 32 placings, and has a work of separation of 0.76 J/m² for this one", "MoS₂ ends, before relaxing and in one cell of its face, in S, Mo at 1.6 Å", "KLaO₂(0001) is made neutral by a partly filled outer plane, and ends, before relaxing and in 2 cells of its face, in K, O₂ at 1.9 Å"], "other_endings": [], "bonding": "shortest distance across 3.18 Å (K–S, the film's atom first); contacts within 1.17 times their covalent radii and 0.7 Å of both atoms' shortest: K–S 5.7 per nm² at 3.18–3.54 Å", "structure": {"cell_A": [[6.35, 0.0, 0.0], [0.0, 10.998, 0.0], [0.0, 0.0, 56.0]], "symbols": "S Mo S S Mo S S Mo S S Mo S S Mo S S Mo S S Mo S S Mo S S Mo S S Mo S S Mo S S Mo S S Mo S S Mo S S Mo S S Mo S S Mo S S Mo S S Mo S S Mo S S Mo S S Mo S S Mo S S Mo S S Mo S S Mo S S Mo S S Mo S S Mo S S Mo S S Mo S S Mo S K O O La La O O K K O O La La O O K K O O La La O O K K O O La La O O K K O O La La O O K K O O La La O O K K O O La La O O K K O O La La O O K K O O La La O O K", "substrate_atoms": 96, "positions_from_the_learned_potential_A": [[1.59, 0.92, 6.65], [6.35, 1.83, 8.21], [1.59, 0.92, 9.76], [-0.0, 1.83, 12.81], [1.59, 0.92, 14.37], [-0.0, 1.83, 15.93], [1.59, 0.92, 19.02], [-0.0, 1.83, 20.57], [1.59, 0.92, 22.13], [6.35, 1.83, 25.13], [1.59, 0.92, 26.68], [6.34, 1.84, 28.22], [4.76, 0.92, 6.65], [3.17, 1.83, 8.21], [4.76, 0.92, 9.76], [3.17, 1.83, 12.81], [4.76, 0.92, 14.37], [3.17, 1.83, 15.93], [4.76, 0.92, 19.02], [3.17, 1.83, 20.57], [4.76, 0.92, 22.13], [3.18, 1.83, 25.13], [4.76, 0.91, 26.69], [3.18, 1.84, 28.24], [3.17, 3.67, 6.65], [1.59, 4.58, 8.21], [3.17, 3.67, 9.76], [1.59, 4.58, 12.81], [3.17, 3.67, 14.37], [1.59, 4.58, 15.93], [3.17, 3.67, 19.02], [1.59, 4.58, 20.57], [3.17, 3.67, 22.13], [1.59, 4.58, 25.14], [3.19, 3.66, 26.69], [1.6, 4.56, 28.23], [1.59, 6.42, 6.65], [6.35, 7.33, 8.21], [1.59, 6.42, 9.76], [-0.0, 7.33, 12.81], [1.59, 6.42, 14.37], [-0.0, 7.33, 15.93], [1.59, 6.42, 19.02], [-0.0, 7.33, 20.57], [1.59, 6.42, 22.13], [0.0, 7.33, 25.15], [1.6, 6.42, 26.7], [0.0, 7.33, 28.26], [6.35, 3.67, 6.65], [4.76, 4.58, 8.21], [6.35, 3.67, 9.76], [4.76, 4.58, 12.81], [6.35, 3.67, 14.37], [4.76, 4.58, 15.93], [6.35, 3.67, 19.02], [4.76, 4.58, 20.57], [6.35, 3.67, 22.13], [4.77, 4.59, 25.14], [6.35, 3.67, 26.68], [4.77, 4.58, 28.25], [4.76, 6.42, 6.65], [3.17, 7.33, 8.21], [4.76, 6.42, 9.76], [3.17, 7.33, 12.81], [4.76, 6.42, 14.37], [3.17, 7.33, 15.93], [4.76, 6.42, 19.02], [3.17, 7.33, 20.57], [4.76, 6.42, 22.13], [3.18, 7.34, 25.15], [4.76, 6.41, 26.71], [3.18, 7.33, 28.26], [3.17, 9.17, 6.65], [1.59, 10.08, 8.21], [3.17, 9.17, 9.76], [1.59, 10.08, 12.81], [3.17, 9.16, 14.37], [1.59, 10.08, 15.93], [3.17, 9.16, 19.02], [1.59, 10.08, 20.57], [3.17, 9.16, 22.13], [1.59, 10.07, 25.14], [3.18, 9.16, 26.71], [1.6, 10.1, 28.24], [6.35, 9.17, 6.65], [4.76, 10.08, 8.21], [6.35, 9.17, 9.76], [4.76, 10.08, 12.81], [-0.0, 9.16, 14.37], [4.76, 10.08, 15.93], [-0.0, 9.16, 19.02], [4.76, 10.08, 20.57], [-0.0, 9.16, 22.13], [4.77, 10.08, 25.14], [6.35, 9.16, 26.7], [4.77, 10.09, 28.25], [1.45, 8.98, 49.35], [3.31, 8.97, 47.58], [0.33, 10.81, 47.77], [5.49, 8.98, 46.62], [2.33, 10.81, 46.37], [1.21, 8.98, 45.22], [4.51, 10.81, 45.31], [0.21, 10.81, 43.4], [3.38, 8.98, 43.4], [2.32, 10.81, 41.51], [5.5, 8.98, 41.51], [4.44, 10.81, 40.29], [1.26, 8.98, 40.29], [0.21, 10.81, 39.07], [3.38, 8.98, 39.07], [5.5, 8.98, 37.18], [2.32, 10.81, 37.18], [1.31, 8.99, 35.43], [4.38, 10.81, 35.34], [3.38, 8.98, 33.98], [0.19, 10.81, 34.21], [5.56, 8.96, 33.09], [2.21, 10.81, 32.91], [1.02, 8.94, 31.17], [1.45, 1.64, 49.35], [3.31, 1.64, 47.58], [0.33, 3.48, 47.77], [5.49, 1.64, 46.62], [2.33, 3.48, 46.37], [1.21, 1.64, 45.22], [4.51, 3.48, 45.31], [0.21, 3.48, 43.4], [3.38, 1.65, 43.4], [2.32, 3.48, 41.51], [5.5, 1.65, 41.51], [4.44, 3.48, 40.29], [1.26, 1.65, 40.29], [0.21, 3.48, 39.07], [3.38, 1.65, 39.07], [5.5, 1.65, 37.18], [2.32, 3.48, 37.18], [1.31, 1.65, 35.42], [4.37, 3.47, 35.34], [3.39, 1.65, 34.0], [0.19, 3.48, 34.22], [5.57, 1.64, 33.08], [2.21, 3.48, 32.91], [1.23, 1.65, 31.15], [1.45, 5.31, 49.35], [3.31, 5.31, 47.58], [0.33, 7.14, 47.77], [5.49, 5.31, 46.62], [2.33, 7.14, 46.37], [1.21, 5.31, 45.22], [4.51, 7.14, 45.31], [0.21, 7.14, 43.4], [3.38, 5.31, 43.4], [2.32, 7.14, 41.51], [5.5, 5.31, 41.51], [4.44, 7.14, 40.29], [1.26, 5.31, 40.29], [0.21, 7.15, 39.07], [3.38, 5.31, 39.07], [5.5, 5.31, 37.18], [2.32, 7.14, 37.18], [1.3, 5.31, 35.43], [4.37, 7.15, 35.35], [3.38, 5.31, 33.98], [0.19, 7.15, 34.26], [5.55, 5.32, 33.1], [2.18, 7.14, 32.92], [0.97, 5.37, 31.18]], "relaxed_positions_A": [[1.59, 0.92, 6.65], [6.35, 1.83, 8.21], [1.59, 0.92, 9.76], [0.0, 1.83, 12.81], [1.59, 0.92, 14.37], [0.0, 1.83, 15.93], [1.59, 0.92, 19.02], [0.0, 1.83, 20.57], [1.59, 0.92, 22.13], [6.34, 1.83, 25.17], [1.59, 0.92, 26.73], [6.34, 1.83, 28.27], [4.76, 0.92, 6.65], [3.17, 1.83, 8.21], [4.76, 0.92, 9.76], [3.17, 1.83, 12.81], [4.76, 0.92, 14.37], [3.17, 1.83, 15.93], [4.76, 0.92, 19.02], [3.17, 1.83, 20.57], [4.76, 0.92, 22.13], [3.18, 1.83, 25.17], [4.76, 0.91, 26.73], [3.17, 1.83, 28.28], [3.17, 3.67, 6.65], [1.59, 4.58, 8.21], [3.17, 3.67, 9.76], [1.59, 4.58, 12.81], [3.17, 3.67, 14.37], [1.59, 4.58, 15.93], [3.17, 3.67, 19.02], [1.59, 4.58, 20.57], [3.17, 3.67, 22.13], [1.59, 4.58, 25.18], [3.18, 3.66, 26.72], [1.59, 4.56, 28.26], [1.59, 6.42, 6.65], [6.35, 7.33, 8.21], [1.59, 6.42, 9.76], [0.0, 7.33, 12.81], [1.59, 6.42, 14.37], [0.0, 7.33, 15.93], [1.59, 6.42, 19.02], [0.0, 7.33, 20.57], [1.59, 6.42, 22.13], [-0.0, 7.33, 25.19], [1.59, 6.41, 26.74], [0.0, 7.32, 28.3], [6.35, 3.67, 6.65], [4.76, 4.58, 8.21], [6.35, 3.67, 9.76], [4.76, 4.58, 12.81], [6.35, 3.67, 14.37], [4.76, 4.58, 15.93], [6.35, 3.67, 19.02], [4.76, 4.58, 20.57], [6.35, 3.67, 22.13], [4.76, 4.59, 25.17], [6.34, 3.67, 26.72], [4.76, 4.57, 28.29], [4.76, 6.42, 6.65], [3.17, 7.33, 8.21], [4.76, 6.42, 9.76], [3.17, 7.33, 12.81], [4.76, 6.42, 14.37], [3.17, 7.33, 15.93], [4.76, 6.42, 19.02], [3.17, 7.33, 20.57], [4.76, 6.42, 22.13], [3.18, 7.33, 25.19], [4.76, 6.41, 26.74], [3.17, 7.33, 28.3], [3.17, 9.17, 6.65], [1.59, 10.08, 8.21], [3.17, 9.17, 9.76], [1.59, 10.08, 12.81], [3.17, 9.16, 14.37], [1.59, 10.08, 15.93], [3.17, 9.16, 19.02], [1.59, 10.08, 20.57], [3.17, 9.16, 22.13], [1.59, 10.07, 25.19], [3.18, 9.16, 26.74], [1.59, 10.09, 28.28], [6.35, 9.17, 6.65], [4.76, 10.08, 8.21], [6.35, 9.17, 9.76], [4.76, 10.08, 12.81], [0.0, 9.16, 14.37], [4.76, 10.08, 15.93], [0.0, 9.16, 19.02], [4.76, 10.08, 20.57], [0.0, 9.16, 22.13], [4.76, 10.07, 25.18], [6.35, 9.16, 26.74], [4.76, 10.08, 28.3], [1.45, 8.98, 49.42], [3.31, 8.97, 47.65], [0.33, 10.81, 47.84], [5.48, 8.97, 46.69], [2.33, 10.81, 46.45], [1.21, 8.97, 45.29], [4.5, 10.81, 45.38], [0.2, 10.81, 43.47], [3.38, 8.98, 43.47], [2.32, 10.81, 41.58], [5.49, 8.98, 41.58], [4.44, 10.81, 40.36], [1.26, 8.98, 40.36], [0.2, 10.81, 39.15], [3.38, 8.98, 39.15], [5.49, 8.98, 37.26], [2.32, 10.81, 37.26], [1.32, 8.98, 35.44], [4.36, 10.81, 35.32], [3.39, 8.98, 34.0], [0.2, 10.81, 34.27], [5.58, 8.97, 33.1], [2.18, 10.8, 32.89], [1.03, 8.94, 31.27], [1.45, 1.64, 49.42], [3.31, 1.64, 47.65], [0.33, 3.48, 47.84], [5.48, 1.64, 46.69], [2.33, 3.47, 46.45], [1.21, 1.64, 45.29], [4.5, 3.47, 45.38], [0.2, 3.48, 43.47], [3.38, 1.64, 43.47], [2.32, 3.48, 41.58], [5.49, 1.64, 41.58], [4.44, 3.48, 40.36], [1.26, 1.64, 40.36], [0.2, 3.48, 39.15], [3.38, 1.64, 39.15], [5.49, 1.64, 37.26], [2.32, 3.48, 37.26], [1.33, 1.64, 35.42], [4.36, 3.47, 35.32], [3.4, 1.64, 34.0], [0.2, 3.47, 34.28], [5.6, 1.64, 33.07], [2.18, 3.48, 32.89], [1.15, 1.64, 31.27], [1.45, 5.31, 49.42], [3.31, 5.31, 47.65], [0.33, 7.14, 47.84], [5.48, 5.31, 46.69], [2.33, 7.14, 46.45], [1.21, 5.31, 45.29], [4.5, 7.14, 45.38], [0.2, 7.14, 43.47], [3.38, 5.31, 43.47], [2.32, 7.14, 41.58], [5.49, 5.31, 41.58], [4.44, 7.14, 40.36], [1.26, 5.31, 40.36], [0.2, 7.14, 39.15], [3.38, 5.31, 39.15], [5.49, 5.31, 37.26], [2.32, 7.14, 37.26], [1.32, 5.3, 35.44], [4.35, 7.14, 35.34], [3.38, 5.31, 34.0], [0.19, 7.14, 34.31], [5.58, 5.32, 33.11], [2.16, 7.14, 32.9], [1.01, 5.36, 31.29]], "largest_force_eV_per_A": 0.019}, "notes_on_the_results": {"warnings": ["Alone, the slab of KLaO₂ has states deep in its gap, as a face that isn't fully reconstructed does. Its bare levels, the dipole and the work may therefore be far from a real surface's, and so may the line-up where the crystals hardly bond."]}, "run_times": ["structure search with the learned potential PET-MAD and D3 (168 atoms): 206 s on 16 vCPUs (AMD EPYC).", "r²SCAN+rVV10 potentials and edges of a bulk crystal in our DFT code, 2 runs (4 to 6 atoms): 4 to 5 s each on 16 vCPUs (AMD EPYC, Intel Xeon).", "HSE06 band edges of a bulk crystal in our DFT code, 2 runs (4 to 6 atoms): 6 s each on 16 vCPUs (AMD EPYC).", "r²SCAN+rVV10 relaxation of a slab in our DFT code, 3 runs (72 to 168 atoms): 58 to 922 s each on 16 vCPUs (AMD EPYC, Intel Xeon).", "r²SCAN+rVV10 single point of a slab in our DFT code, 3 runs (72 to 168 atoms): 33 to 289 s each on 16 vCPUs (AMD EPYC)."]}